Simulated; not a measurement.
{"material": "R3c BiFeO₃(11-20) on P-4m2 Si₃Ge(112) [diamond structure (110)]", "family": "junctions of semiconductors and insulators", "design": {"substrate": "Si3Ge", "film": "BiFeO3", "fit": 1}, "method": "One abrupt interface between two stoichiometric slabs in vacuum, at 0 K, with the film strained to the substrate. Indices are on the axes of each space group's standard setting. Each crystal was relaxed beforehand in r²SCAN+rVV10 in VASP. The learned potential PET-MAD ranked its faces and endings, and with D3 chose the arrangement, and but for magnetic metals and some other magnets set the film's thinning and inner displacements and each slab's far face, which DFT holds as they are. r²SCAN+rVV10 in our DFT code (PAW, 480 eV, dipole correction) relaxed up to 6 Å on each side of the interface, and the same atoms of each slab alone, for up to three pairs of endings. The values are those of the pair with the highest work of separation less the cost of its two cuts, which is the potential's less what the bare slabs gain in DFT. Band edges are those of the unstrained bulk crystals in HSE06, plus any spin–orbit shift from r²SCAN in VASP, lined up by the atoms' potentials in each slab's middle, and followed to the interface along any field there.", "check_against_measurements": {"summary": "The valence offsets were compared with published measurements on 103 pairs, whatever face was measured, and the conduction offsets on 40, many of them derived from measured gaps. They were 0.91 and 0.93 eV off (root mean square). Half of the valence offsets were within 0.38 eV, but 19 missed by over 1 eV, and the worst by 3.9 eV. Sorted afterwards, those with a face that is said to be made neutral by a partly filled plane, or with a warning of a field, did no better than predicting no change, and those with a gap of over 6 eV were about 1.2 eV off. The work and the dipole are unchecked. About a fifth of the library was added after this comparison: most of its magnets, ordered alloys and semimetals, every crystal of over 24 atoms, and those with Pr, Nd or a noble gas.", "properties": {"valence offset": {"bar": "missed, with a mean error in a change of 0.92 eV, against a bar of 0.35 and 1.76 for predicting no change", "least_change_taken_as_resolved": "0.95 eV"}, "conduction offset": {"bar": "missed, with a mean error in a change of 0.70 eV, against a bar of 0.35 and 1.42 for predicting no change", "least_change_taken_as_resolved": "0.95 eV"}}}, "known_limit": "Our DFT code often warns that a k-mesh, which is shifted off Γ, lacks the crystal's symmetry. For 107 bulk crystals with that warning, the HSE06 gaps were within 0.1 eV of VASP's. Its effect on the slabs is untested.", "warnings": ["HSE06 can miss a magnet's gap by over 1 eV. It makes those of iron(III)'s and chromium(III)'s oxides too wide, and those of manganese(II)'s compounds too narrow.", "Si₃Ge is a small ordered cell, which stands for a crystal whose mixed atoms are usually disordered. Its gap and band edges may differ from a random one's by a few tenths of an eV.", "Nothing tests how far the two crystals would react in time, or whether this interface could be grown. Other faces, endings or oxygen contents can give very different values."], "caution": "Some of these results are doubtful; see the notes after them.", "substrate": {"formula": "Si3Ge", "space_group": "P-4m2", "lattice_lengths_A": [3.868, 3.868, 5.496], "face": "(112)", "cells_in_the_ending": 1, "outer_planes_before_relaxing": "Si₃Ge, Si₃Ge at 2.0 Å", "on_the_relaxed_bare_face": "each element's outermost atom lies at a depth of 0.0 Å for Ge and 0.3 Å for Si", "hse06_gap_eV": 0.82, "r2scan_rvv10_gap_without_spin_orbit_coupling_eV": 0.47, "spin_orbit_coupling_included": true, "bare_ionisation_energy_eV": 5.23, "bare_electron_affinity_eV": 4.41}, "film": {"formula": "BiFeO3", "space_group": "R3c", "lattice_lengths_A": [5.558, 5.558, 13.717], "face": "(11-20)", "cells_in_the_ending": 1, "outer_planes_before_relaxing": "O, O at 0.4 Å, O at 1.1 Å, Bi₂Fe₂ at 1.5 Å (the cut goes through a plane of O₃, and leaves it partly filled, with O)", "on_the_relaxed_bare_face": "each element's outermost atom lies at a depth of 0.0 Å for O, 1.1 Å for Bi and 1.4 Å for Fe", "space_group_note": "The group is that without the spins. The cell was relaxed in a magnetic order of lower symmetry.", "note": "The lattice lengths are the unstrained crystal's, and the bare levels the strained film's.", "hse06_gap_eV": 3.38, "r2scan_rvv10_gap_without_spin_orbit_coupling_eV": 1.89, "spin_orbit_coupling_included": false, "bare_ionisation_energy_eV": 7.32, "bare_electron_affinity_eV": 3.94}, "fit": "1 cell of BiFeO₃(11-20) on 1 of Si₃Ge(112), with [1-10-1] along [1-10], in 42.4 Å² and 122 atoms; the film is strained by −1.4% and −2.3% in the plane and +0.9% along its normal", "values": {"valence_offset_eV": -2.37, "conduction_offset_eV": 0.18, "work_of_separation_J_per_m2": 2.54, "shortest_distance_across_A": 1.65, "interface_dipole_eV": -0.28, "alignment": "straddling (type I), with the lower conduction edge in Si₃Ge and the higher valence edge in Si₃Ge"}, "standard_errors": {"work_of_separation_J_per_m2": 0.06, "valence_offset_eV": 0.01, "conduction_offset_eV": 0.01, "interface_dipole_eV": 0.33, "shortest_distance_across_A": 0.04}, "definitions": {"valence_offset_eV": "The film's valence edge less the substrate's.", "conduction_offset_eV": "The film's conduction edge less the substrate's.", "work_of_separation_J_per_m2": "The energy to part the interface into two relaxed slabs, with the film still strained.", "shortest_distance_across_A": "The shortest distance between an atom of the substrate and one of the film.", "interface_dipole_eV": "How far joining raises the film's levels against the substrate's, from where a common vacuum level puts them.", "standard_errors": "Rough allowances for tied endings, a field in a slab, charge in r²SCAN's bands or a semimetal's gap on the k-mesh. They aren't statistical, and leave out the method's own error."}, "search": ["the learned potential PET-MAD, with D3's dispersion, relaxed 96 placings of 3 pairs of endings, and has a work of separation of 2.44 J/m² for this one", "Si₃Ge ends, before relaxing and in one cell of its face, in Si₃Ge, Si₃Ge at 2.0 Å", "BiFeO₃ ends, before relaxing and in one cell of its face, in O, O at 0.4 Å, O at 1.1 Å, Bi₂Fe₂ at 1.5 Å (the cut goes through a plane of O₃, and leaves it partly filled, with O)", "Si₃Ge's indices are on its ordered cell's axes, and its (112) is the (110) face of its parent diamond structure", "the far face of Si₃Ge, away from the interface, is capped with hydrogen, which the count of atoms includes", "the potential has no spin, and was given Ga in place of Fe"], "other_endings": ["in the same DFT with BiFeO₃ ending in O, O at 0.4 Å, O at 1.3 Å, Bi₂Fe₂ at 1.7 Å (the cut goes through a plane of O₂, and leaves it partly filled, with O), which ranks 0.01 J/m² behind: valence offset −2.39 eV, conduction offset +0.16 eV, dipole −0.46 eV and work of separation 2.43 J/m², with a bare ionisation energy of 7.17 eV for BiFeO₃ and O–Si nearest across (its joined cell's furthest atom, of O, moved 0.94 Å; less sure, for states deep in a bare slab's gap)", "in the same DFT with BiFeO₃ ending in O₂, O at 0.9 Å, Bi₂Fe₂ at 1.3 Å, O at 1.7 Å (the cut goes through a plane of O₃, and leaves it partly filled, with O₂), which ranks 0.06 J/m² behind: valence offset −2.40 eV, conduction offset +0.16 eV, dipole −0.94 eV and work of separation 2.42 J/m², with a bare ionisation energy of 6.69 eV for BiFeO₃ and O–Si nearest across (its joined cell's furthest atom, of Bi, moved 1.25 Å; less sure, for states deep in a bare slab's gap, a rearranged joined cell and the start of a reaction or of mixing)", "another pair of endings ties with the first, in this ranking or in the potential's alone, so its values could have come first"], "bonding": "shortest distance across 1.65 Å (O–Si, the film's atom first); contacts within 1.17 times their covalent radii and 0.7 Å of both atoms' shortest: O–Si 4.7 per nm² at 1.65–1.68 Å, Bi–Ge 2.4 per nm² at 2.75 Å, Bi–Si 2.4 per nm² at 2.78 Å", "magnetism": ["bulk BiFeO₃ is antiferromagnetic, with 4.0 µB on Fe, which came lowest from 6 collinear starts in VASP's r²SCAN before it was relaxed, by 89 meV for each magnetic atom; longer and non-collinear orders weren't tried, and the real crystal's may differ", "in our DFT code's spheres, which differ from VASP's, its magnetic atoms nearest the interface have 3.5 to 3.6 µB on Fe, against 3.6 µB on Fe at the bare face; inside the slab they have 3.7 µB on Fe", "BiFeO₃'s cells are counted as magnetic ones, and its slab's moments needn't cancel", "BiFeO₃'s edges leave out spin–orbit coupling", "with spins started as in the bulk, the joined cell has 0.0 µB, and its parts 0.0"], "moments_of_the_structures_atoms_bohr_magnetons": [-0.0, 0.0, -0.0, -0.0, -0.0, -0.0, -0.0, 0.0, -0.0, -0.0, 0.0, -0.0, 0.0, -0.0, -0.0, -0.0, -0.0, 0.0, -0.0, -0.0, -0.0, -0.0, -0.0, 0.0, -0.0, -0.0, 0.0, -0.0, 0.0, -0.0, -0.0, -0.0, -0.0, 0.0, -0.0, -0.0, -0.0, -0.0, -0.0, 0.0, 0.0, -0.01, 0.0, -0.0, 0.0, -0.0, -0.0, -0.0, 0.0, 0.0, -0.0, -0.0, -0.17, 0.09, -0.05, 0.0, -0.0, 3.61, -3.52, 0.08, -0.01, 0.07, 0.04, -0.05, -0.06, -0.0, 0.0, 3.67, -3.69, 0.04, 0.04, 0.05, -0.07, -0.05, -0.05, -0.0, 0.0, 3.71, -3.72, 0.05, 0.05, 0.06, -0.06, -0.05, -0.05, -0.0, 0.0, 3.72, -3.72, 0.05, 0.05, 0.06, -0.06, -0.06, -0.05, 0.0, 0.0, 3.7, -3.71, 0.04, 0.09, 0.1, -0.04, -0.07, 0.02, -0.0, 0.0, 3.62, -3.57, 0.08, -0.0, -0.07, -0.08, 0.06, -0.0, -0.0, -0.0, 3.48, -3.59, 0.0, -0.11, 0.08], "structure": {"cell_A": [[5.47, 0.0, 0.0], [0.0, 7.754, 0.0], [0.0, 0.0, 57.6]], "symbols": "Si Ge Si Si Si Ge Si Si Si Ge Si Si Si Ge Si Si Si Ge Si Si Si Ge Si Si Si Ge Si Si Si Ge Si Si Si Ge Si Si Si Ge Si Si Si Ge Si Si Si Ge Si Si H H H H O O O Bi Bi Fe Fe O O O O O O Bi Bi Fe Fe O O O O O O Bi Bi Fe Fe O O O O O O Bi Bi Fe Fe O O O O O O Bi Bi Fe Fe O O O O O O Bi Bi Fe Fe O O O O O O Bi Bi Fe Fe O O O", "substrate_atoms": 52, "positions_from_the_learned_potential_A": [[1.41, 3.8, 8.23], [2.72, 5.78, 8.25], [2.72, 1.87, 8.27], [1.35, 7.72, 8.27], [4.11, 1.85, 10.15], [0.01, 3.82, 10.16], [5.47, 7.69, 10.18], [4.1, 5.77, 10.19], [1.37, 7.66, 12.09], [2.73, 1.87, 12.11], [2.74, 5.75, 12.11], [1.37, 3.84, 12.13], [4.1, 5.72, 14.02], [0.0, 7.68, 14.04], [0.0, 3.8, 14.04], [4.1, 1.89, 14.06], [1.37, 3.79, 15.96], [2.74, 5.75, 15.98], [2.74, 1.88, 15.98], [1.37, 7.71, 16.0], [4.1, 1.86, 17.9], [0.0, 3.82, 17.92], [0.0, 7.7, 17.92], [4.1, 5.78, 17.94], [1.37, 7.69, 19.84], [2.74, 1.89, 19.86], [2.74, 5.77, 19.86], [1.37, 3.85, 19.88], [4.1, 5.76, 21.78], [0.0, 7.72, 21.8], [0.0, 3.84, 21.8], [4.1, 1.92, 21.82], [1.37, 3.83, 23.72], [2.74, 5.79, 23.74], [2.74, 1.91, 23.74], [1.37, 7.75, 23.75], [4.1, 1.88, 25.66], [5.47, 3.84, 25.67], [5.47, 7.72, 25.66], [4.1, 5.81, 25.71], [1.37, 7.69, 27.57], [2.72, 1.91, 27.62], [2.73, 5.78, 27.62], [1.36, 3.87, 27.63], [4.11, 5.74, 29.56], [0.02, 7.7, 29.5], [0.04, 3.84, 29.56], [4.13, 1.92, 29.56], [0.53, 3.8, 7.03], [3.62, 5.8, 7.01], [3.58, 1.84, 7.04], [0.48, 7.72, 7.05], [3.37, 1.45, 50.59], [2.78, 5.92, 50.24], [4.22, 3.87, 49.64], [1.97, 4.05, 49.35], [2.15, 0.12, 49.55], [4.3, 5.69, 49.01], [4.29, 2.06, 49.11], [4.16, 7.55, 48.71], [2.69, 2.17, 48.04], [0.36, 5.27, 47.98], [2.98, 5.18, 47.67], [5.44, 1.97, 47.64], [1.42, 7.63, 46.83], [4.67, 0.09, 46.43], [4.65, 3.89, 46.36], [1.68, 1.86, 46.47], [1.63, 5.75, 46.45], [1.39, 3.73, 46.01], [5.4, 5.83, 45.32], [3.03, 1.48, 45.14], [0.3, 1.48, 44.96], [2.65, 5.84, 44.8], [4.14, 3.76, 44.04], [1.89, 4.0, 43.67], [1.89, 0.12, 43.66], [4.39, 5.75, 43.67], [4.39, 1.88, 43.66], [4.14, 7.64, 43.28], [2.65, 1.96, 42.53], [0.29, 5.36, 42.37], [3.03, 5.36, 42.15], [5.39, 1.96, 41.99], [1.41, 7.64, 41.24], [4.62, 0.12, 40.86], [4.62, 4.0, 40.86], [1.65, 1.88, 40.86], [1.65, 5.75, 40.86], [1.41, 3.76, 40.48], [5.39, 5.84, 39.72], [3.03, 1.48, 39.57], [0.3, 1.48, 39.35], [2.65, 5.84, 39.19], [4.14, 3.76, 38.44], [1.89, 4.0, 38.06], [1.89, 0.12, 38.05], [4.39, 5.75, 38.06], [4.39, 1.88, 38.05], [4.14, 7.64, 37.67], [2.65, 1.96, 36.92], [0.28, 5.37, 36.79], [2.95, 5.41, 36.53], [5.39, 1.94, 36.4], [1.32, 0.02, 35.35], [4.56, 0.02, 35.35], [4.6, 3.92, 35.3], [1.77, 1.9, 35.26], [1.59, 5.72, 35.18], [1.29, 3.65, 34.86], [5.3, 5.79, 34.3], [3.35, 1.76, 34.13], [0.68, 1.89, 32.57], [2.51, 5.86, 33.59], [4.65, 3.93, 32.64], [1.35, 3.86, 32.05], [1.42, 7.73, 31.89], [4.11, 5.8, 32.71], [4.26, 1.85, 32.55], [4.74, 7.6, 32.56], [3.23, 1.9, 30.99], [3.24, 5.76, 30.96]], "relaxed_positions_A": [[1.41, 3.8, 8.23], [2.72, 5.78, 8.25], [2.72, 1.87, 8.27], [1.35, 7.72, 8.27], [4.11, 1.85, 10.15], [0.01, 3.82, 10.16], [5.47, 7.69, 10.18], [4.1, 5.77, 10.19], [1.37, 7.66, 12.09], [2.73, 1.87, 12.11], [2.74, 5.75, 12.11], [1.37, 3.84, 12.13], [4.1, 5.72, 14.02], [0.0, 7.68, 14.04], [0.0, 3.8, 14.04], [4.1, 1.89, 14.06], [1.37, 3.79, 15.96], [2.74, 5.75, 15.98], [2.74, 1.88, 15.98], [1.37, 7.71, 16.0], [4.1, 1.86, 17.9], [0.0, 3.82, 17.92], [0.0, 7.7, 17.92], [4.1, 5.78, 17.94], [1.37, 7.69, 19.84], [2.74, 1.89, 19.86], [2.74, 5.77, 19.86], [1.37, 3.85, 19.88], [4.1, 5.76, 21.78], [0.0, 7.72, 21.8], [0.0, 3.84, 21.8], [4.1, 1.92, 21.82], [1.37, 3.83, 23.72], [2.74, 5.79, 23.74], [2.74, 1.91, 23.74], [1.37, 7.75, 23.75], [4.1, 1.89, 25.66], [5.47, 3.85, 25.67], [5.46, 7.72, 25.66], [4.1, 5.8, 25.7], [1.37, 7.7, 27.56], [2.72, 1.9, 27.61], [2.74, 5.78, 27.62], [1.36, 3.86, 27.62], [4.1, 5.75, 29.56], [-0.02, 7.73, 29.48], [0.0, 3.82, 29.54], [4.06, 1.93, 29.57], [0.53, 3.8, 7.03], [3.62, 5.8, 7.01], [3.58, 1.84, 7.04], [0.48, 7.72, 7.05], [3.35, 1.45, 50.61], [2.76, 5.93, 50.26], [4.2, 3.87, 49.66], [1.95, 4.05, 49.37], [2.13, 0.13, 49.57], [4.28, 5.69, 49.03], [4.27, 2.07, 49.13], [4.14, 7.56, 48.73], [2.67, 2.17, 48.06], [0.34, 5.28, 48.0], [2.96, 5.18, 47.69], [5.42, 1.98, 47.66], [1.4, 7.64, 46.85], [4.65, 0.09, 46.45], [4.63, 3.89, 46.38], [1.66, 1.86, 46.49], [1.61, 5.75, 46.47], [1.37, 3.73, 46.03], [5.37, 5.84, 45.34], [3.0, 1.48, 45.16], [0.27, 1.49, 44.98], [2.63, 5.85, 44.82], [4.12, 3.76, 44.07], [1.87, 4.0, 43.69], [1.87, 0.13, 43.68], [4.37, 5.76, 43.69], [4.37, 1.88, 43.68], [4.12, 7.64, 43.3], [2.63, 1.97, 42.55], [0.27, 5.36, 42.39], [3.01, 5.36, 42.17], [5.37, 1.97, 42.02], [1.39, 7.64, 41.26], [4.6, 0.13, 40.88], [4.6, 4.01, 40.88], [1.63, 1.88, 40.88], [1.63, 5.76, 40.88], [1.39, 3.76, 40.5], [5.37, 5.85, 39.75], [3.01, 1.49, 39.59], [0.27, 1.49, 39.37], [2.63, 5.85, 39.21], [4.12, 3.76, 38.46], [1.87, 4.0, 38.08], [1.87, 0.13, 38.07], [4.37, 5.76, 38.08], [4.37, 1.88, 38.07], [4.12, 7.64, 37.69], [2.63, 1.97, 36.94], [0.27, 5.35, 36.81], [2.95, 5.36, 36.6], [5.37, 1.95, 36.37], [1.32, -0.02, 35.45], [4.56, -0.0, 35.34], [4.61, 3.95, 35.26], [1.75, 1.9, 35.26], [1.62, 5.71, 35.2], [1.3, 3.69, 34.89], [5.34, 5.81, 34.25], [3.35, 1.76, 34.18], [0.78, 1.89, 32.63], [2.69, 5.89, 33.75], [4.64, 3.86, 32.66], [1.33, 3.84, 31.98], [1.4, 7.75, 31.84], [4.13, 5.81, 32.69], [4.27, 1.87, 32.58], [4.72, 7.68, 32.56], [3.14, 1.9, 30.98], [3.22, 5.76, 30.95]], "largest_force_eV_per_A": 0.044}, "notes_on_the_results": {"warnings": ["Alone, the slab of Si₃Ge has states deep in its gap, as a face that isn't fully reconstructed does. Its bare levels, the dipole and the work may therefore be far from a real surface's, and so may the line-up where the crystals hardly bond.", "BiFeO₃'s bare levels, and so the dipole, are those of its partly filled plane, and may be far from a real surface's. So may the line-up, where the crystals hardly bond.", "The joined cell has rearranged, moving an atom of O in BiFeO₃ by 1.3 Å, and another search could end elsewhere.", "The crystals have begun to react or mix, and the values include that. These atoms have lost at least half of their shortest bonds to their own crystal, and are bonded to the other: 2 O of BiFeO₃ (from Bi to Si)."]}, "run_times": ["structure search with the learned potential PET-MAD and D3 (122 atoms): 471 s on 16 vCPUs (Intel Xeon).", "r²SCAN+rVV10 potentials and edges of a bulk crystal in our DFT code, 2 runs (4 to 10 atoms): 4 to 40 s each on 16 vCPUs (AMD EPYC).", "HSE06 band edges of a bulk crystal in our DFT code, 2 runs (4 to 10 atoms): 7 to 28 s each on 16 vCPUs (AMD EPYC).", "r²SCAN+rVV10 relaxation of a slab in our DFT code, 7 runs (52 to 122 atoms): 84 to 969 s each on 16 vCPUs (AMD EPYC, Intel Xeon).", "r²SCAN+rVV10 single point of a slab in our DFT code, 7 runs (52 to 122 atoms): 24 to 528 s each on 16 vCPUs (AMD EPYC, Intel Xeon)."]}